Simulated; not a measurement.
{"formula": "CuGeIrS4", "space_group": "Imma", "property": "Seebeck coefficient against doping and temperature", "of": {"carriers": "electrons"}, "method": {"name": "Boltzmann equation at a constant relaxation time, on HSE06's bands with spin–orbit coupling, as our own script fitted them to its levels and r²SCAN's", "program": "The DFT code and BoltzTraP2 26.3.1", "known_error": "In our tests on 16 doped crystals with gaps under 1 eV in r²SCAN, it missed 66 measured coefficients by 20 μV/K in the median, and nine in ten by under 70."}, "notes": ["BoltzTraP2 interpolated the bands from 206 k-points that symmetry leaves distinct, and misses further points near the edges by about 5 meV.", "Each mass is that of one parabolic band with as many electrons and the same conductivity or Seebeck coefficient.", "The values without an axis are for grains of all orientations side by side.", "While one sign of carrier conducts, the coefficient depends on how the relaxation time changes with energy, and not on its length. The second set of values has scattering in proportion to the density of states, which in doped crystals missed measurements by more, nearly always falling short, and sometimes had the wrong sign.", "Doping only moves the Fermi level in the static crystal's bands, which is crude at 10²¹ per cm³. Phonon drag and polarons are left out, and whether the crystal can be so doped or so heated isn't calculated.", "The remaining notes are on the crystal's structure and ground state.", "r²SCAN puts Cu's and Ag's filled d levels too high, so such a compound's gap is typically 0.6 to 1.1 eV too narrow, and can close."], "caution": "Some of these results are doubtful; see the notes after them.", "values": {"net_doping_per_cm3": [1e+18, 1e+19, 1e+20, 1e+21], "seebeck_coefficient_microvolt_per_K": {"300 K": [-402, -213, -77, -27], "600 K": [-504, -310, -142, -51], "900 K": [-570, -375, -195, -74]}, "seebeck_coefficient_with_scattering_by_density_of_states_microvolt_per_K": {"300 K": [-343, -159, -40, -9], "600 K": [-438, -245, -86, -16], "900 K": [-497, -301, -126, -23]}, "seebeck_coefficient_by_axis_microvolt_per_K": {"a": {"300 K": [-398, -209, -74, -27], "600 K": [-500, -305, -139, -53], "900 K": [-566, -370, -191, -75]}, "b": {"300 K": [-410, -221, -82, -27], "600 K": [-515, -320, -150, -52], "900 K": [-580, -384, -202, -74]}, "c": {"300 K": [-399, -210, -74, -26], "600 K": [-501, -306, -139, -50], "900 K": [-566, -370, -191, -71]}}, "conductivity_over_relaxation_time_1e18_per_ohm_m_s": {"300 K": [0.055, 0.54, 4.7, 39], "600 K": [0.05, 0.49, 4.6, 39], "900 K": [0.046, 0.46, 4.4, 37]}, "conductivity_over_relaxation_time_by_axis_1e18_per_ohm_m_s": {"a": {"300 K": [0.06, 0.58, 4.9, 39], "600 K": [0.053, 0.52, 4.7, 38], "900 K": [0.048, 0.48, 4.5, 37]}, "b": {"300 K": [0.044, 0.44, 4.2, 40], "600 K": [0.043, 0.43, 4.2, 39], "900 K": [0.042, 0.42, 4.1, 38]}, "c": {"300 K": [0.061, 0.59, 5.0, 39], "600 K": [0.054, 0.53, 4.8, 39], "900 K": [0.049, 0.49, 4.6, 37]}}, "undoped_seebeck_coefficient_microvolt_per_K": {"900 K": -367}, "undoped_seebeck_coefficient_with_scattering_by_density_of_states_microvolt_per_K": {"900 K": -741}, "undoped_seebeck_coefficient_by_axis_microvolt_per_K": {"a": {"900 K": -594}, "b": {"900 K": -62}, "c": {"900 K": -528}}, "undoped_conductivity_over_relaxation_time_1e18_per_ohm_m_s": {"900 K": 0.0017}, "undoped_conductivity_over_relaxation_time_by_axis_1e18_per_ohm_m_s": {"a": {"900 K": 0.0015}, "b": {"900 K": 0.002}, "c": {"900 K": 0.0016}}, "undoped_carriers_of_each_sign_per_cm3": {"900 K": 2.7e+16}, "fermi_level_above_the_conduction_band_bottom_eV": {"300 K": [-0.06, 0.01, 0.14, 0.5], "600 K": [-0.17, -0.05, 0.12, 0.49], "900 K": [-0.31, -0.13, 0.08, 0.47]}, "conductivity_mass_in_electron_masses": {"300 K": [0.51, 0.52, 0.6, 0.72], "600 K": [0.57, 0.57, 0.62, 0.73], "900 K": [0.61, 0.61, 0.64, 0.76]}, "seebeck_mass_in_electron_masses": {"300 K": [0.49, 0.5, 0.57, 0.89], "600 K": [0.54, 0.55, 0.61, 0.87], "900 K": [0.61, 0.61, 0.66, 0.85]}, "highest_power_factor_over_relaxation_time_1e10_W_per_m_K2_s": {"300 K": 3.2, "600 K": 11, "900 K": 22}, "doping_at_that_power_factor_per_cm3": {"300 K": 6e+20, "600 K": 6e+20, "900 K": 6e+20}, "seebeck_coefficient_at_that_power_factor_microvolt_per_K": {"300 K": -35, "600 K": -67, "900 K": -97}, "with_a_coefficient_of_at_least_100_microvolt_per_K": {"highest_power_factor_over_relaxation_time_1e10_W_per_m_K2_s": {"300 K": 2.9, "600 K": 10, "900 K": 22}, "doping_at_that_power_factor_per_cm3": {"300 K": 4e+19, "600 K": 2e+20, "900 K": 5e+20}, "seebeck_coefficient_at_that_power_factor_microvolt_per_K": {"300 K": -122, "600 K": -102, "900 K": -101}}, "gap_of_these_bands_eV": 1.37}, "structure": {"cell": {"a": 6.984, "b": 7.114, "c": 9.802}, "sites": [["Cu", "4e", 0, 0.25, 0.6214], ["Ge", "4c", 0.25, 0.25, 0.25], ["Ir", "4a", 0, 0, 0], ["S", "8h", 0, 0.0109, 0.2407], ["S", "8i", 0.2246, 0.25, 0.0076]], "relaxed_in": "r²SCAN", "starting_structure": "a guess, made by putting other elements into another crystal's structure, and relaxing or resizing it with learned potentials"}, "ground_state": {"method": "r²SCAN", "program": "dft", "energy_above_hull_meV_per_atom": 0, "magnetic_order": "none"}, "notes_on_the_results": {"notes": ["The bands are r²SCAN's, corrected by a fit to HSE06's own levels at 48 k-points. Near the edges the fit misses a point that is left out of it by about 13 meV, on average.", "The bands have a gap of 1.37 eV, against a gap of 0.78 eV in r²SCAN with spin–orbit coupling.", "Within 0.3 eV of their bottom, the conduction bands have minima at Γ (one valley). Near the valence band's top the fit misses one of HSE06's own levels by 44 meV.", "The undoped values hang on the gap, and the coefficient above all on the assumption that electrons and holes have the same relaxation time. At 900 K they hold only for a perfect crystal, since a real one's defects can outnumber so few carriers. At 300 and 600 K the gap is too wide for the sums to give them.", "The highest power factor is sought among the dopings of 10¹⁷ to 10²¹ per cm³ that give the coefficient the carriers' own sign, and leave the Fermi level within 0.5 eV of the gap. At 300, 600 and 900 K its coefficient is under 100 μV/K in size, so the carriers' own conduction of heat would leave a poor thermoelectric."]}, "run_times": {"this_property": ["r²SCAN+SOC single point with band energies, 6 runs (14 atoms, 72 k-points): from 12 s (bands at 6 k-points) to 44 s (bands at 96 k-points) on 16 vCPUs (AMD EPYC), summing to 2.5 min.", "Gaussian-process model of a hybrid's correction to the bands, 4 runs: 1 to 2 s each on 4 vCPUs (Intel Xeon), summing to 5 s.", "HSE06+SOC single point with band energies, 3 runs (14 atoms, 16 k-points, light settings): from 92 s (bands at 12 k-points) to 2.5 min (bands at 18 k-points) on 16 vCPUs (AMD EPYC), summing to 5.6 min.", "BoltzTraP2, band interpolation and Boltzmann transport (14 atoms, 11 bands, 206 irreducible k-points): 6 s on 4 vCPUs (AMD EPYC).", "BoltzTraP2, band interpolation and search for valleys (14 atoms, 11 bands, 206 irreducible k-points): 3 s on 4 vCPUs (AMD EPYC).", "Together these used 2.2 vCPU-hours."]}}